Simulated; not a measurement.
{"property": "wetting of a surface by a metal: the energies of its first pseudomorphic layers", "metal": "Mg", "substrate": "Ta(100)", "series": ["Whole layers on Ta(100), by the metal", "Whole layers of Mg, by the substrate"], "slab": "The slab was cut from the bulk crystal, and its lowest 2 atoms are held. Its cell has 10 atoms.", "method": "Plane-wave PAW DFT, with a dipole correction, a 15×15 k-mesh and 0.15 eV of Gaussian smearing, from which the energies are extrapolated to none. r²SCAN+rVV10 (cutoff 450 eV) chose the structures. PBEsol (420 eV), rev-vdW-DF2 (420 eV) and RPBE (420 eV) relaxed those again wherever they give a value, with no wider search. Each of these has its own lattice constant. In the DFT code each final energy had a search for lower electronic states with collinear spins, which doesn't try every magnetic order. There is no spin–orbit, zero-point or thermal term, and no vibrations were calculated. The free atom is in each method's lowest state, which needn't be the real atom's.", "search": "Each layer has one atom in the face's smallest cell. It was relaxed from each deep hollow of the best stack so far. Each method then relaxed the best again from a shifted start with no symmetry, while the other places may be saddles. The buried layer began as the first, with its atom and the substrate's top one swapped. The face's smallest cell allows nothing with a longer period, such as a slightly denser or looser layer, a dislocation, a ripple, or an alloy or antiferromagnetic order within a layer, any of which could lie lower. The clean face is unreconstructed too, which favours wetting where the real one reconstructs.", "definitions": "A layer's energy is the best stack's with it less the best without it, for each atom, over the unstrained bulk metal. If the first is negative, a whole layer is lower than large islands on this bare surface, so the metal wets it in equilibrium. If it's positive, this pseudomorphic layer alone doesn't wet.", "known_errors": "This method missed our own mark against measurements. In r²SCAN+rVV10 the first layer's sign gave the observed growth in 29 of 35 pairs, and wrongly said 'wets' in 1 and 'does not wet' in 5, while guessing that metals alone are wetted gets 29. Most of the latter misses are cobalt's. Real growth needn't be in equilibrium, and no nitride or carbide was among those pairs. On twelve of their own faces, metals' layers, which should be zero, were within 0.04 eV of it (about 1% of their cohesive energies). The smallest cell can hold a layer that isn't stable. Growing a stack layer by layer can miss a lower one. ", "layers'_energies_over_the_bulk_metal_eV": {"layer 1": {"r²SCAN+rVV10": -0.8, "PBEsol": -0.78, "rev-vdW-DF2": -0.76, "RPBE": -0.65}, "layer 2": {"r²SCAN+rVV10": -0.03, "PBEsol": 0.01, "rev-vdW-DF2": 0.0, "RPBE": 0.01}, "layer 3": {"r²SCAN+rVV10": 0.01, "PBEsol": 0.01, "rev-vdW-DF2": 0.0, "RPBE": 0.01}}, "agreement_on_the_sign": {"layer 1": "all 4 methods agree", "layer 2": "too close to tell, as a value is within 0.04 eV of zero", "layer 3": "too close to tell, as a value is within 0.04 eV of zero"}, "first_layer's_change_of_the_surface_energy_J_per_m2": {"r²SCAN+rVV10": -1.17, "PBEsol": -1.16, "rev-vdW-DF2": -1.12, "RPBE": -0.94}, "first_layer's_binding_against_free_atoms_eV": {"r²SCAN+rVV10": 2.61, "PBEsol": 2.5, "rev-vdW-DF2": 2.13, "RPBE": 1.99}, "first_layer_buried_under_the_substrate's_top_layer_over_lying_on_it_eV": {"r²SCAN+rVV10": 2.63, "PBEsol": 2.67, "rev-vdW-DF2": 2.56, "RPBE": 2.43}, "free_atom's_unpaired_electrons": {"r²SCAN+rVV10": 0.0, "PBEsol": 0.0, "rev-vdW-DF2": 0.0, "RPBE": 0.0}, "bulk_metal_cohesive_energy_eV": {"r²SCAN+rVV10": 1.82, "PBEsol": 1.72, "rev-vdW-DF2": 1.37, "RPBE": 1.33}, "in_r²SCAN+rVV10": {"surface_cell_ang": [[3.294, 0.0], [0.0, 3.294]], "bulk_metal": "hcp, with a = 3.177 Å and c = 5.141 Å", "principal_strains_of_the_layers_percent": {"against fcc (100) at the same volume per atom": [4.0, 4.0]}, "clean_slab": {"work_function_eV": 3.91}, "with 1 layer": {"neighbours_beneath_from_the_first_layer_up": ["4 Ta at 3.00 Å and 1 Ta at 3.40 Å, and straight above Ta at a depth of 3.40 Å"], "bader_charges_from_the_first_layer_up_e": [1.2], "Hirshfeld_moments_from_the_first_layer_up_muB": [0.0], "work_function_eV": 3.37, "atoms_ang": ["Ta 0.000 0.000 2.000", "Ta 1.647 1.647 3.647", "Ta 0.000 0.000 5.258", "Ta 1.647 1.647 6.945", "Ta 0.000 0.000 8.595", "Ta 1.647 1.647 10.236", "Ta 0.000 0.000 11.874", "Ta 1.647 1.647 13.573", "Ta 0.000 0.000 15.197", "Ta 1.647 1.647 16.705", "Mg 3.294 3.294 18.600"]}, "with 2 layers": {"neighbours_beneath_from_the_first_layer_up": ["4 Ta at 3.00 Å and 1 Ta at 3.37 Å, and straight above Ta at a depth of 3.37 Å", "4 Mg at 3.04 Å, and straight above Ta at a depth of 3.84 Å"], "Hirshfeld_moments_from_the_first_layer_up_muB": [0.0, 0.0], "work_function_eV": 3.62, "atoms_ang": ["Ta 0.000 0.000 2.000", "Ta 1.647 1.647 3.647", "Ta 0.000 0.000 5.257", "Ta 1.647 1.647 6.946", "Ta 0.000 0.000 8.595", "Ta 1.647 1.647 10.234", "Ta 0.000 0.000 11.877", "Ta 1.647 1.647 13.575", "Ta 0.000 0.000 15.208", "Ta 1.647 1.647 16.691", "Mg 3.294 3.294 18.575", "Mg 4.941 4.941 20.526"]}, "with 3 layers": {"neighbours_beneath_from_the_first_layer_up": ["4 Ta at 2.99 Å and 1 Ta at 3.35 Å, and straight above Ta at a depth of 3.35 Å", "4 Mg at 3.04 Å, and straight above Ta at a depth of 3.83 Å", "4 Mg at 3.11 Å, and straight above Mg at a depth of 4.02 Å"], "Hirshfeld_moments_from_the_first_layer_up_muB": [0.0, 0.0, 0.0], "work_function_eV": 3.67, "atoms_ang": ["Ta 0.000 0.000 2.000", "Ta 1.647 1.647 3.647", "Ta 0.000 0.000 5.256", "Ta 1.647 1.647 6.945", "Ta 0.000 0.000 8.594", "Ta 1.647 1.647 10.236", "Ta 0.000 0.000 11.878", "Ta 1.647 1.647 13.574", "Ta 0.000 0.000 15.208", "Ta 1.647 1.647 16.687", "Mg 3.294 3.294 18.562", "Mg 4.941 4.941 20.519", "Mg 6.588 6.588 22.583"]}, "with the buried layer": {"top_atoms_ang": ["Ta 1.647 1.647 13.542", "Ta 0.000 0.000 15.044", "Mg 1.647 1.647 16.817", "Ta 3.294 3.294 18.512"]}}, "run_times": ["r²SCAN+rVV10 relaxation of a bulk metal in the DFT code, 2 runs (1 to 2 atoms): 12 to 15 s each on 8 vCPUs (AMD EPYC).", "r²SCAN+rVV10 relaxation of a clean slab (10 atoms): 170 s on 16 vCPUs (AMD EPYC).", "r²SCAN+rVV10 relaxation of whole layers, with the search for lower states, in the DFT code, 4 runs (11 to 13 atoms): 282 to 773 s each on 8 vCPUs (AMD EPYC).", "r²SCAN+rVV10 relaxation of whole layers from a shifted start, with no symmetry, in the DFT code, 8 runs (11 to 13 atoms): 109 to 318 s each on 8 vCPUs (AMD EPYC).", "PBEsol relaxation of a bulk metal in the DFT code, 2 runs (1 to 2 atoms): 7 to 8 s each on 8 vCPUs (AMD EPYC).", "PBEsol relaxation of a clean slab (10 atoms): 13 s on 16 vCPUs (AMD EPYC).", "PBEsol relaxation of whole layers, with the search for lower states, in the DFT code, 4 runs (11 to 13 atoms): 129 to 357 s each on 8 vCPUs (AMD EPYC).", "PBEsol relaxation of whole layers from a shifted start, with no symmetry, in the DFT code, 4 runs (11 to 13 atoms): 57 to 224 s each on 8 vCPUs (AMD EPYC).", "rev-vdW-DF2 relaxation of a bulk metal in the DFT code, 2 runs (1 to 2 atoms): 11 to 13 s each on 8 vCPUs (AMD EPYC).", "rev-vdW-DF2 relaxation of a clean slab (10 atoms): 19 s on 16 vCPUs (AMD EPYC).", "rev-vdW-DF2 relaxation of whole layers, with the search for lower states, in the DFT code, 4 runs (11 to 13 atoms): 162 to 593 s each on 8 vCPUs (AMD EPYC).", "rev-vdW-DF2 relaxation of whole layers from a shifted start, with no symmetry, in the DFT code, 4 runs (11 to 13 atoms): 84 to 436 s each on 8 vCPUs (AMD EPYC).", "RPBE relaxation of a bulk metal in the DFT code, 2 runs (1 to 2 atoms): 7 to 9 s each on 8 vCPUs (AMD EPYC).", "RPBE relaxation of a clean slab (10 atoms): 15 s on 16 vCPUs (AMD EPYC).", "RPBE relaxation of whole layers, with the search for lower states, in the DFT code, 4 runs (11 to 13 atoms): 122 to 361 s each on 8 vCPUs (AMD EPYC).", "RPBE relaxation of whole layers from a shifted start, with no symmetry, in the DFT code, 4 runs (11 to 13 atoms): 85 to 235 s each on 8 vCPUs (AMD EPYC).", "r²SCAN+rVV10 single point of a clean slab, with the search for lower states, in the DFT code (10 atoms): 134 s on 16 vCPUs (AMD EPYC).", "r²SCAN+rVV10 states of a free atom in the DFT code (1 atoms): 36 s on 8 vCPUs (AMD EPYC).", "PBEsol single point of a clean slab, with the search for lower states, in the DFT code (10 atoms): 64 s on 16 vCPUs (AMD EPYC).", "PBEsol states of a free atom in the DFT code (1 atoms): 6 s on 8 vCPUs (AMD EPYC).", "rev-vdW-DF2 single point of a clean slab, with the search for lower states, in the DFT code (10 atoms): 68 s on 16 vCPUs (AMD EPYC).", "rev-vdW-DF2 states of a free atom in the DFT code (1 atoms): 15 s on 8 vCPUs (AMD EPYC).", "RPBE single point of a clean slab, with the search for lower states, in the DFT code (10 atoms): 77 s on 16 vCPUs (AMD EPYC).", "RPBE states of a free atom in the DFT code (1 atoms): 7 s on 8 vCPUs (AMD EPYC)."]}